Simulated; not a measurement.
{"series": "Paramagnetic pairs with a vacancy of C in diamond, at the charge -3", "what_changes": "its partner (a small v is a vacancy)", "about": "These values are gathered from the members' own records, and the series may have further members that aren't given here. A pair of members is compared in the methods that have both. The methods disagree on it if two put it in opposite orders, each by more than any stated margin, and it's otherwise too close to tell if one is within that margin. Signs are counted likewise. A percentage is null where the mean size is within the margin. Agreement between methods doesn't show that they're right.", "quantities": [{"quantity": "the principal hyperfine coupling of ¹³C, for the shell and along the axis where it's largest in HSE06, in MHz", "methods_and_checks": ["These are calculated by DFT in VASP, in HSE06, a dielectric-dependent PBE0, r²SCAN and PBEsol, all at HSE06's static structure, with no spin–orbit coupling. Even in the hybrids, a small isotropic part can be off by tens of per cent or more for that reason, as each record's tests on radicals show. Each cell has one k-point. For the same spin density a coupling goes as 1/S. Against measured couplings, HSE06's median error in size was 7% for nuclei other than transition-metal guests' own, which passed our check, and 39% for those, which missed it: d³ and d⁵ ions were too small, and the d⁷ and d⁸ ions of Co, Ni and Cu too large."], "members": [{"member": "Be_C, S = 1/2", "note": "its own record has a further note. The energy changes little in HSE06 as the spin is shared otherwise among its atoms, so a real centre may share it otherwise, or show an average.", "HSE06": 378.0, "DD-PBE0": 358.0, "r²SCAN": 388.0, "PBEsol": 250.0}, {"member": "Mg_C, S = 1/2", "note": "its own record has a further note. In like centres the energy changes little in HSE06 as the spin is shared otherwise among their atoms, so this one may share it otherwise, or show an average.", "HSE06": 123.0, "DD-PBE0": 117.0, "r²SCAN": 119.0, "PBEsol": 83.4}], "agreement": {"margin": 1.0, "all methods": {"on_each_member's_sign": {"agree": 2, "disagree": 0}, "on_each_pair's_order": {"agree": 1, "disagree": 0}}, "DD-PBE0 against HSE06": {"on_each_member's_sign": {"agree": 2, "disagree": 0}, "on_each_pair's_order": {"agree": 1, "disagree": 0}, "mean_difference": -13.0, "mean_absolute_difference_as_percent_of_the_mean_size": 5.2, "mean_absolute_difference_in_changes_between_members_as_percent_of_their_mean_size": 5.5}, "r²SCAN against HSE06": {"on_each_member's_sign": {"agree": 2, "disagree": 0}, "on_each_pair's_order": {"agree": 1, "disagree": 0}, "mean_difference": 3.0, "mean_absolute_difference_as_percent_of_the_mean_size": 2.8, "mean_absolute_difference_in_changes_between_members_as_percent_of_their_mean_size": 5.5}, "PBEsol against HSE06": {"on_each_member's_sign": {"agree": 2, "disagree": 0}, "on_each_pair's_order": {"agree": 1, "disagree": 0}, "mean_difference": -83.8, "mean_absolute_difference_as_percent_of_the_mean_size": 33.5, "mean_absolute_difference_in_changes_between_members_as_percent_of_their_mean_size": 34.7}}}]}